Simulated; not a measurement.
{"material": "P4₂/mnm MgF₂(101) on R3m InGaZnO₄(11-20)", "family": "junctions of semiconductors and insulators", "design": {"substrate": "InGaZnO4", "film": "MgF2", "fit": 1}, "method": "One abrupt interface between two stoichiometric slabs in vacuum, at 0 K, with the film strained to the substrate. Indices are on the axes of each space group's standard setting. Each crystal was relaxed beforehand in r²SCAN+rVV10 in VASP. The learned potential PET-MAD ranked its faces and endings, and with D3 chose the arrangement, and but for magnetic metals and some other magnets set the film's thinning and inner displacements and each slab's far face, which DFT holds as they are. r²SCAN+rVV10 in our DFT code (PAW, 480 eV, dipole correction) relaxed up to 6 Å on each side of the interface, and the same atoms of each slab alone, for up to three pairs of endings. The values are those of the pair with the highest work of separation less the cost of its two cuts, which is the potential's less what the bare slabs gain in DFT. Band edges are those of the unstrained bulk crystals in HSE06, plus any spin–orbit shift from r²SCAN in VASP, lined up by the atoms' potentials in each slab's middle, and followed to the interface along any field there.", "check_against_measurements": {"summary": "The valence offsets were compared with published measurements on 103 pairs, whatever face was measured, and the conduction offsets on 40, many of them derived from measured gaps. They were 0.91 and 0.93 eV off (root mean square). Half of the valence offsets were within 0.38 eV, but 19 missed by over 1 eV, and the worst by 3.9 eV. Sorted afterwards, those with a face that is said to be made neutral by a partly filled plane, or with a warning of a field, did no better than predicting no change, and those with a gap of over 6 eV were about 1.2 eV off. The work and the dipole are unchecked. About a fifth of the library was added after this comparison: most of its magnets, ordered alloys and semimetals, every crystal of over 24 atoms, and those with Pr, Nd or a noble gas.", "properties": {"valence offset": {"bar": "missed, with a mean error in a change of 0.92 eV, against a bar of 0.35 and 1.76 for predicting no change", "least_change_taken_as_resolved": "0.95 eV"}, "conduction offset": {"bar": "missed, with a mean error in a change of 0.70 eV, against a bar of 0.35 and 1.42 for predicting no change", "least_change_taken_as_resolved": "0.95 eV"}}}, "known_limit": "Our DFT code often warns that a k-mesh, which is shifted off Γ, lacks the crystal's symmetry. For 107 bulk crystals with that warning, the HSE06 gaps were within 0.1 eV of VASP's. Its effect on the slabs is untested.", "warnings": ["InGaZnO₄ is a small ordered cell, which stands for a crystal whose mixed atoms are usually disordered. Its gap and band edges may differ from a random one's by a few tenths of an eV.", "Nothing tests how far the two crystals would react in time, or whether this interface could be grown. Other faces, endings or oxygen contents can give very different values."], "substrate": {"formula": "InGaZnO4", "space_group": "R3m", "lattice_lengths_A": [3.31, 3.31, 25.721], "face": "(11-20)", "cells_in_the_ending": 1, "outer_planes_before_relaxing": "InGaZnO₄, InGaZnO₄ at 1.7 Å", "on_the_relaxed_bare_face": "each element's outermost atom lies at a depth of 0.0 Å for O, 0.3 Å for In, 0.3 Å for Ga and 0.4 Å for Zn", "hse06_gap_eV": 2.99, "r2scan_rvv10_gap_without_spin_orbit_coupling_eV": 1.71, "spin_orbit_coupling_included": true, "bare_ionisation_energy_eV": 7.15, "bare_electron_affinity_eV": 4.16}, "film": {"formula": "MgF2", "space_group": "P4_2/mnm", "lattice_lengths_A": [4.586, 4.586, 3.027], "face": "(101)", "cells_in_the_ending": 1, "outer_planes_before_relaxing": "F₂, Mg₂ at 0.8 Å, F₂ at 1.5 Å, F₂ at 2.5 Å", "on_the_relaxed_bare_face": "each element's outermost atom lies at a depth of 0.0 Å for F and 0.8 Å for Mg", "note": "The lattice lengths are the unstrained crystal's, and the bare levels the strained film's.", "hse06_gap_eV": 9.63, "r2scan_rvv10_gap_without_spin_orbit_coupling_eV": 8.14, "spin_orbit_coupling_included": false, "bare_ionisation_energy_eV": 10.62, "bare_electron_affinity_eV": 0.98}, "fit": "4 cells of MgF₂(101) on 2 of InGaZnO₄(11-20), with [010] along [2-201], in 98.3 Å² and 346 atoms; the film is strained by +2.3% and −4.7% in the plane and +0.8% along its normal", "values": {"valence_offset_eV": -3.25, "conduction_offset_eV": 3.4, "work_of_separation_J_per_m2": 0.58, "shortest_distance_across_A": 2.04, "interface_dipole_eV": 0.22, "alignment": "straddling (type I), with the lower conduction edge in InGaZnO₄ and the higher valence edge in InGaZnO₄"}, "standard_errors": {}, "definitions": {"valence_offset_eV": "The film's valence edge less the substrate's.", "conduction_offset_eV": "The film's conduction edge less the substrate's.", "work_of_separation_J_per_m2": "The energy to part the interface into two relaxed slabs, with the film still strained.", "shortest_distance_across_A": "The shortest distance between an atom of the substrate and one of the film.", "interface_dipole_eV": "How far joining raises the film's levels against the substrate's, from where a common vacuum level puts them."}, "search": ["the learned potential PET-MAD, with D3's dispersion, relaxed 32 placings, and has a work of separation of 0.60 J/m² for this one", "InGaZnO₄ ends, before relaxing and in one cell of its face, in InGaZnO₄, InGaZnO₄ at 1.7 Å", "MgF₂ ends, before relaxing and in one cell of its face, in F₂, Mg₂ at 0.8 Å, F₂ at 1.5 Å, F₂ at 2.5 Å"], "other_endings": [], "bonding": "shortest distance across 2.04 Å (F–Ga, the film's atom first); contacts within 1.17 times their covalent radii and 0.7 Å of both atoms' shortest: F–Ga 1.0 per nm² at 2.04 Å, Mg–O 4.1 per nm² at 2.16–2.23 Å, F–In 1.0 per nm² at 2.22 Å", "structure": {"cell_A": [[-3.822, 8.574, 0.0], [-11.466, 0.0, 0.0], [0.0, 0.0, 51.2]], "symbols": "Zn In Ga O O O O Zn In Ga O O O O Zn In Ga O O O O Zn In Ga O O O O Zn In Ga O O O O Zn In Ga O O O O Zn In Ga O O O O Zn In Ga O O O O Zn In Ga O O O O Zn In Ga O O O O Zn In Ga O O O O Zn In Ga O O O O Zn In Ga O O O O Zn In Ga O O O O Zn In Ga O O O O Zn In Ga O O O O Zn In Ga O O O O Zn In Ga O O O O Zn In Ga O O O O Zn In Ga O O O O Zn In Ga O O O O Zn In Ga O O O O F F Mg Mg F F F F Mg Mg F F F F Mg Mg F F F F Mg Mg F F F F Mg Mg F F F F Mg Mg F F F F Mg Mg F F F F Mg Mg F F F F Mg Mg F F F F Mg Mg F F F F Mg Mg F F F F Mg Mg F F F F Mg Mg F F F F Mg Mg F F F F Mg Mg F F F F Mg Mg F F F F Mg Mg F F F F Mg Mg F F F F Mg Mg F F F F Mg Mg F F F F Mg Mg F F F F Mg Mg F F F F Mg Mg F F F F Mg Mg F F F F Mg Mg F F F F Mg Mg F F F F Mg Mg F F F F Mg Mg F F F F Mg Mg F F F F Mg Mg F F F F Mg Mg F F F F Mg Mg F F", "substrate_atoms": 154, "positions_from_the_learned_potential_A": [[-11.1, 0.28, 7.11], [-3.8, 3.44, 7.0], [-13.57, 6.02, 7.01], [-3.95, 5.73, 6.88], [-13.36, 7.83, 6.77], [-13.31, 4.18, 6.74], [-11.15, 2.14, 6.85], [-6.64, 8.57, 8.39], [-12.4, 3.05, 8.41], [-10.54, 6.09, 8.49], [-12.43, 6.1, 8.55], [-10.44, 8.07, 8.38], [-4.85, 4.14, 8.72], [-2.82, 2.0, 8.41], [-15.27, 8.55, 10.16], [-3.82, 2.96, 10.16], [-13.38, 6.05, 10.17], [-3.82, 6.18, 10.15], [-13.33, 8.07, 10.1], [-1.95, 4.1, 10.13], [-11.49, 1.94, 10.14], [-2.87, 0.01, 11.79], [-12.42, 3.03, 11.79], [-10.51, 6.06, 11.79], [-12.42, 6.07, 11.79], [-10.51, 8.02, 11.79], [-4.78, 4.11, 11.79], [-2.87, 1.97, 11.79], [-11.47, 0.01, 13.45], [-3.82, 3.03, 13.45], [-13.38, 6.06, 13.45], [-3.82, 6.07, 13.45], [-13.38, 8.02, 13.45], [-1.91, 4.11, 13.45], [-11.47, 1.97, 13.45], [-2.87, 0.01, 15.1], [-12.42, 3.03, 15.1], [-10.51, 6.06, 15.1], [-12.42, 6.07, 15.1], [-10.51, 8.02, 15.1], [-4.78, 4.11, 15.1], [-2.87, 1.97, 15.1], [-11.47, 0.01, 16.76], [-3.82, 3.03, 16.76], [-13.38, 6.06, 16.76], [-3.82, 6.07, 16.76], [-13.38, 8.02, 16.76], [-1.91, 4.11, 16.76], [-11.47, 1.97, 16.76], [-2.87, 0.01, 18.41], [-12.42, 3.03, 18.41], [-10.51, 6.06, 18.41], [-12.42, 6.07, 18.41], [-10.51, 8.02, 18.41], [-4.78, 4.11, 18.41], [-2.87, 1.97, 18.41], [-3.86, 8.5, 20.09], [-3.85, 2.98, 20.05], [-13.43, 6.07, 19.98], [-3.86, 6.18, 20.11], [-13.39, 8.1, 20.04], [-1.98, 4.09, 20.04], [-11.49, 1.89, 20.02], [-6.76, 8.51, 21.96], [-12.41, 2.96, 21.66], [-10.49, 6.13, 21.63], [-12.33, 6.19, 21.47], [-10.37, 8.16, 21.84], [-4.8, 4.16, 21.58], [-2.86, 1.95, 21.81], [-11.26, 0.14, 23.15], [-3.6, 3.41, 23.26], [-13.45, 6.08, 23.0], [-3.81, 5.72, 23.47], [-13.39, 7.88, 23.14], [-13.15, 4.28, 23.18], [-11.32, 2.01, 23.29], [-5.37, 0.28, 7.11], [-9.53, 3.44, 7.0], [-7.84, 6.02, 7.01], [-9.68, 5.73, 6.88], [-7.63, 7.83, 6.77], [-7.58, 4.18, 6.74], [-5.42, 2.14, 6.85], [-12.37, 8.57, 8.39], [-6.66, 3.05, 8.41], [-4.81, 6.09, 8.49], [-6.7, 6.1, 8.55], [-4.71, 8.07, 8.38], [-10.59, 4.14, 8.72], [-8.55, 2.0, 8.41], [-9.53, 8.55, 10.16], [-9.55, 2.96, 10.16], [-7.65, 6.05, 10.17], [-9.55, 6.18, 10.15], [-7.6, 8.07, 10.1], [-7.68, 4.1, 10.13], [-5.75, 1.94, 10.14], [-8.6, 0.01, 11.79], [-6.69, 3.03, 11.79], [-4.78, 6.06, 11.79], [-6.69, 6.07, 11.79], [-4.78, 8.02, 11.79], [-10.51, 4.11, 11.79], [-8.6, 1.97, 11.79], [-5.73, 0.01, 13.45], [-9.55, 3.03, 13.45], [-7.64, 6.06, 13.45], [-9.55, 6.07, 13.45], [-7.64, 8.02, 13.45], [-7.64, 4.11, 13.45], [-5.73, 1.97, 13.45], [-8.6, 0.01, 15.1], [-6.69, 3.03, 15.1], [-4.78, 6.06, 15.1], [-6.69, 6.07, 15.1], [-4.78, 8.02, 15.1], [-10.51, 4.11, 15.1], [-8.6, 1.97, 15.1], [-5.73, 0.01, 16.76], [-9.55, 3.03, 16.76], [-7.64, 6.06, 16.76], [-9.55, 6.07, 16.76], [-7.64, 8.02, 16.76], [-7.64, 4.11, 16.76], [-5.73, 1.97, 16.76], [-8.6, 0.01, 18.41], [-6.69, 3.03, 18.41], [-4.78, 6.06, 18.41], [-6.69, 6.07, 18.41], [-4.78, 8.02, 18.41], [-10.51, 4.11, 18.41], [-8.6, 1.97, 18.41], [-5.67, 0.01, 20.05], [-9.54, 2.96, 20.03], [-7.61, 6.04, 20.1], [-9.51, 6.19, 20.03], [-7.55, 8.03, 20.18], [-7.64, 4.1, 20.1], [-5.76, 1.97, 20.11], [-8.5, 0.06, 21.68], [-6.69, 3.14, 21.89], [-4.86, 6.04, 21.85], [-6.8, 5.95, 21.87], [-4.85, 7.96, 21.86], [-10.61, 4.12, 21.41], [-8.57, 2.05, 21.78], [-5.46, 0.39, 23.27], [-9.75, 3.39, 23.17], [-7.94, 5.92, 23.44], [-9.78, 5.75, 23.25], [-7.72, 7.82, 23.69], [-7.81, 3.99, 23.73], [-5.41, 2.38, 23.48], [-1.51, 0.21, 44.46], [-7.98, 8.28, 44.46], [-9.68, 8.32, 43.68], [-6.43, 7.47, 43.68], [-7.51, 5.91, 43.03], [-4.87, 6.42, 43.03], [-6.82, 8.11, 41.87], [-9.46, 7.61, 41.87], [-2.67, 1.33, 41.17], [-7.92, 6.66, 41.17], [-9.01, 5.22, 40.4], [-6.38, 5.75, 40.4], [-8.34, 7.47, 39.39], [-2.35, 0.46, 39.39], [-4.13, 0.65, 38.61], [-9.39, 6.01, 38.61], [-5.66, 6.7, 37.83], [-7.83, 5.13, 37.83], [-9.79, 6.82, 36.84], [-7.62, 8.39, 36.84], [-5.58, 0.0, 36.06], [-6.06, 7.51, 36.06], [-7.11, 6.05, 35.29], [-4.5, 6.63, 35.28], [-6.46, 8.32, 34.29], [-9.07, 7.74, 34.3], [-2.26, 1.5, 33.52], [-7.51, 6.86, 33.52], [-8.56, 5.4, 32.74], [-5.95, 5.98, 32.74], [-7.91, 7.66, 31.75], [-1.92, 0.65, 31.75], [-3.71, 0.85, 30.97], [-8.96, 6.21, 30.97], [-5.27, 6.89, 30.21], [-7.42, 5.28, 30.19], [-9.35, 6.98, 29.18], [-3.37, 0.04, 29.19], [-5.17, 0.22, 28.47], [-5.66, 7.63, 28.42], [-6.81, 6.27, 27.64], [-8.9, 4.5, 27.7], [-6.03, 8.5, 26.65], [-8.74, 8.0, 26.71], [-10.64, 7.96, 26.16], [-7.22, 7.28, 25.78], [-8.37, 5.8, 25.43], [-5.88, 6.17, 25.01], [-3.42, 4.49, 44.46], [-6.07, 3.99, 44.46], [-7.77, 4.04, 43.68], [-4.52, 3.19, 43.68], [-5.6, 1.62, 43.03], [-2.96, 2.13, 43.03], [-4.91, 3.83, 41.87], [-7.55, 3.32, 41.87], [-4.59, 5.62, 41.17], [-6.0, 2.37, 41.17], [-7.1, 0.93, 40.4], [-4.47, 1.47, 40.4], [-6.43, 3.19, 39.39], [-4.26, 4.75, 39.39], [-6.05, 4.94, 38.61], [-7.48, 1.73, 38.61], [-3.75, 2.41, 37.83], [-5.92, 0.85, 37.83], [-7.88, 2.54, 36.84], [-5.71, 4.1, 36.84], [-7.5, 4.29, 36.06], [-4.15, 3.22, 36.06], [-5.2, 1.76, 35.29], [-2.59, 2.34, 35.28], [-4.55, 4.03, 34.29], [-7.16, 3.45, 34.3], [-4.17, 5.78, 33.52], [-5.6, 2.57, 33.52], [-6.65, 1.11, 32.74], [-4.04, 1.69, 32.74], [-6.0, 3.38, 31.75], [-3.83, 4.94, 31.75], [-5.62, 5.13, 30.97], [-7.05, 1.92, 30.97], [-3.41, 2.64, 30.19], [-5.51, 0.99, 30.23], [-7.4, 2.72, 29.18], [-5.28, 4.37, 29.12], [-7.07, 4.49, 28.38], [-3.79, 3.42, 28.3], [-4.87, 1.95, 27.57], [-7.02, 0.3, 27.83], [-4.21, 4.13, 26.24], [-6.72, 3.59, 26.57], [-8.46, 3.9, 25.84], [-5.34, 2.48, 25.65], [-6.32, 0.85, 25.14], [-3.52, 1.79, 25.06], [-10.11, 6.64, 44.46], [-12.76, 6.13, 44.46], [-2.99, 6.18, 43.68], [-11.21, 5.33, 43.68], [-12.29, 3.77, 43.03], [-9.65, 4.27, 43.03], [-11.6, 5.97, 41.87], [-2.77, 5.47, 41.87], [-11.27, 7.76, 41.17], [-12.69, 4.51, 41.17], [-2.32, 3.08, 40.4], [-11.16, 3.61, 40.4], [-13.12, 5.33, 39.39], [-10.95, 6.89, 39.39], [-12.73, 7.08, 38.61], [-2.7, 3.87, 38.61], [-10.44, 4.55, 37.83], [-12.61, 2.99, 37.83], [-3.1, 4.68, 36.84], [-12.4, 6.24, 36.84], [-14.18, 6.43, 36.06], [-10.84, 5.36, 36.06], [-11.89, 3.9, 35.29], [-9.28, 4.48, 35.28], [-11.24, 6.17, 34.29], [-13.85, 5.59, 34.3], [-10.86, 7.93, 33.52], [-12.29, 4.71, 33.52], [-1.87, 3.25, 32.74], [-10.73, 3.83, 32.74], [-12.69, 5.52, 31.75], [-10.52, 7.08, 31.75], [-12.3, 7.28, 30.97], [-2.27, 4.06, 30.97], [-10.06, 4.76, 30.25], [-12.21, 3.1, 30.26], [-2.65, 4.81, 29.11], [-11.99, 6.47, 29.15], [-13.82, 6.58, 28.35], [-10.42, 5.49, 28.48], [-11.6, 4.09, 27.8], [-2.24, 2.38, 27.8], [-10.8, 6.15, 26.66], [-13.55, 5.86, 26.41], [-4.05, 6.05, 25.59], [-11.95, 4.73, 26.0], [-1.62, 3.41, 25.47], [-10.33, 3.87, 25.25], [-8.2, 2.35, 44.46], [-10.84, 1.85, 44.46], [-1.08, 1.89, 43.68], [-9.3, 1.04, 43.68], [-14.2, 8.05, 43.03], [-11.56, 8.56, 43.03], [-9.68, 1.68, 41.87], [-0.86, 1.18, 41.87], [-9.36, 3.47, 41.17], [-10.78, 0.23, 41.17], [-4.23, 7.36, 40.4], [-13.07, 7.9, 40.4], [-11.21, 1.04, 39.39], [-9.04, 2.61, 39.39], [-10.82, 2.8, 38.61], [-4.61, 8.16, 38.61], [-8.53, 0.27, 37.83], [-14.52, 7.28, 37.83], [-1.19, 0.39, 36.84], [-10.49, 1.96, 36.84], [-12.27, 2.15, 36.06], [-8.93, 1.08, 36.06], [-13.8, 8.19, 35.29], [-7.37, 0.2, 35.28], [-9.33, 1.88, 34.29], [-11.94, 1.3, 34.3], [-8.94, 3.64, 33.52], [-10.38, 0.43, 33.52], [-3.78, 7.54, 32.74], [-12.64, 8.12, 32.74], [-10.78, 1.23, 31.75], [-8.61, 2.8, 31.75], [-10.39, 2.99, 30.97], [-4.18, 8.35, 30.97], [-8.18, 0.5, 30.23], [-14.13, 7.37, 30.21], [-0.72, 0.51, 29.17], [-10.07, 2.23, 29.18], [-11.89, 2.3, 28.49], [-8.54, 1.31, 28.44], [-13.52, 8.43, 27.81], [-4.16, 6.7, 27.56], [-8.85, 1.99, 26.5], [-11.5, 1.56, 26.68], [-1.87, 1.68, 26.02], [-10.02, 0.47, 26.0], [-3.76, 8.0, 25.16], [-12.35, 8.02, 25.48]], "relaxed_positions_A": [[-11.1, 0.28, 7.11], [-3.8, 3.44, 7.0], [-13.57, 6.02, 7.01], [-3.95, 5.73, 6.88], [-13.36, 7.83, 6.77], [-13.31, 4.18, 6.74], [-11.15, 2.14, 6.85], [-6.64, 8.57, 8.39], [-12.4, 3.05, 8.41], [-10.54, 6.09, 8.49], [-12.43, 6.1, 8.55], [-10.44, 8.07, 8.38], [-4.85, 4.14, 8.72], [-2.82, 2.0, 8.41], [-15.27, 8.55, 10.16], [-3.82, 2.96, 10.16], [-13.38, 6.05, 10.17], [-3.82, 6.18, 10.15], [-13.33, 8.07, 10.1], [-1.95, 4.1, 10.13], [-11.49, 1.94, 10.14], [-2.87, 0.01, 11.79], [-12.42, 3.03, 11.79], [-10.51, 6.06, 11.79], [-12.42, 6.07, 11.79], [-10.51, 8.02, 11.79], [-4.78, 4.11, 11.79], [-2.87, 1.97, 11.79], [-11.47, 0.01, 13.45], [-3.82, 3.03, 13.45], [-13.38, 6.06, 13.45], [-3.82, 6.07, 13.45], [-13.38, 8.02, 13.45], [-1.91, 4.11, 13.45], [-11.47, 1.97, 13.45], [-2.87, 0.01, 15.1], [-12.42, 3.03, 15.1], [-10.51, 6.06, 15.1], [-12.42, 6.07, 15.1], [-10.51, 8.02, 15.1], [-4.78, 4.11, 15.1], [-2.87, 1.97, 15.1], [-11.47, 0.01, 16.76], [-3.82, 3.03, 16.76], [-13.38, 6.06, 16.76], [-3.82, 6.07, 16.76], [-13.38, 8.02, 16.76], [-1.91, 4.11, 16.76], [-11.47, 1.97, 16.76], [-2.87, 0.01, 18.41], [-12.42, 3.03, 18.41], [-10.51, 6.06, 18.41], [-12.42, 6.07, 18.41], [-10.51, 8.02, 18.41], [-4.78, 4.11, 18.41], [-2.87, 1.97, 18.41], [-3.86, 8.51, 20.09], [-3.84, 2.98, 20.06], [-13.43, 6.07, 19.98], [-3.86, 6.18, 20.11], [-13.39, 8.1, 20.04], [-1.98, 4.09, 20.04], [-11.49, 1.9, 20.02], [-6.76, 8.53, 21.96], [-12.4, 2.96, 21.66], [-10.49, 6.13, 21.63], [-12.33, 6.19, 21.47], [-10.37, 8.16, 21.83], [-4.79, 4.16, 21.58], [-2.86, 1.96, 21.82], [-11.28, 0.14, 23.14], [-3.6, 3.41, 23.27], [-13.45, 6.09, 22.99], [-3.81, 5.73, 23.46], [-13.39, 7.89, 23.13], [-13.14, 4.3, 23.18], [-11.32, 2.01, 23.3], [-5.37, 0.28, 7.11], [-9.53, 3.44, 7.0], [-7.84, 6.02, 7.01], [-9.68, 5.73, 6.88], [-7.63, 7.83, 6.77], [-7.58, 4.18, 6.74], [-5.42, 2.14, 6.85], [-12.37, 8.57, 8.39], [-6.66, 3.05, 8.41], [-4.81, 6.09, 8.49], [-6.7, 6.1, 8.55], [-4.71, 8.07, 8.38], [-10.59, 4.14, 8.72], [-8.55, 2.0, 8.41], [-9.53, 8.55, 10.16], [-9.55, 2.96, 10.16], [-7.65, 6.05, 10.17], [-9.55, 6.18, 10.15], [-7.6, 8.07, 10.1], [-7.68, 4.1, 10.13], [-5.75, 1.94, 10.14], [-8.6, 0.01, 11.79], [-6.69, 3.03, 11.79], [-4.78, 6.06, 11.79], [-6.69, 6.07, 11.79], [-4.78, 8.02, 11.79], [-10.51, 4.11, 11.79], [-8.6, 1.97, 11.79], [-5.73, 0.01, 13.45], [-9.55, 3.03, 13.45], [-7.64, 6.06, 13.45], [-9.55, 6.07, 13.45], [-7.64, 8.02, 13.45], [-7.64, 4.11, 13.45], [-5.73, 1.97, 13.45], [-8.6, 0.01, 15.1], [-6.69, 3.03, 15.1], [-4.78, 6.06, 15.1], [-6.69, 6.07, 15.1], [-4.78, 8.02, 15.1], [-10.51, 4.11, 15.1], [-8.6, 1.97, 15.1], [-5.73, 0.01, 16.76], [-9.55, 3.03, 16.76], [-7.64, 6.06, 16.76], [-9.55, 6.07, 16.76], [-7.64, 8.02, 16.76], [-7.64, 4.11, 16.76], [-5.73, 1.97, 16.76], [-8.6, 0.01, 18.41], [-6.69, 3.03, 18.41], [-4.78, 6.06, 18.41], [-6.69, 6.07, 18.41], [-4.78, 8.02, 18.41], [-10.51, 4.11, 18.41], [-8.6, 1.97, 18.41], [-5.67, 0.02, 20.05], [-9.53, 2.96, 20.03], [-7.61, 6.04, 20.11], [-9.51, 6.18, 20.02], [-7.55, 8.02, 20.18], [-7.64, 4.11, 20.1], [-5.75, 1.98, 20.12], [-8.5, 0.07, 21.67], [-6.69, 3.14, 21.89], [-4.86, 6.04, 21.85], [-6.8, 5.95, 21.87], [-4.86, 7.96, 21.85], [-10.61, 4.12, 21.41], [-8.56, 2.05, 21.78], [-5.46, 0.4, 23.26], [-9.74, 3.38, 23.17], [-7.93, 5.92, 23.44], [-9.76, 5.75, 23.24], [-7.72, 7.82, 23.68], [-7.79, 3.99, 23.73], [-5.41, 2.38, 23.48], [-1.51, 0.21, 44.46], [-7.97, 8.28, 44.47], [-9.67, 8.32, 43.68], [-6.43, 7.47, 43.69], [-7.51, 5.91, 43.03], [-4.87, 6.42, 43.03], [-6.81, 8.11, 41.88], [-9.45, 7.61, 41.88], [-2.67, 1.33, 41.18], [-7.91, 6.66, 41.18], [-9.0, 5.22, 40.41], [-6.38, 5.75, 40.41], [-8.33, 7.47, 39.39], [-2.35, 0.46, 39.4], [-4.13, 0.65, 38.62], [-9.39, 6.01, 38.62], [-5.66, 6.7, 37.84], [-7.82, 5.13, 37.84], [-9.78, 6.82, 36.85], [-7.62, 8.39, 36.85], [-5.58, 0.0, 36.07], [-6.06, 7.51, 36.07], [-7.11, 6.05, 35.29], [-4.5, 6.63, 35.29], [-6.46, 8.32, 34.3], [-9.07, 7.74, 34.3], [-2.25, 1.5, 33.52], [-7.51, 6.86, 33.52], [-8.56, 5.4, 32.74], [-5.95, 5.98, 32.74], [-7.91, 7.66, 31.75], [-1.92, 0.65, 31.75], [-3.7, 0.85, 30.98], [-8.96, 6.21, 30.97], [-5.27, 6.89, 30.21], [-7.41, 5.28, 30.19], [-9.35, 6.97, 29.19], [-3.37, 0.03, 29.2], [-5.17, 0.21, 28.47], [-5.66, 7.63, 28.42], [-6.8, 6.27, 27.63], [-8.89, 4.5, 27.71], [-6.03, 8.5, 26.65], [-8.74, 8.0, 26.71], [-10.64, 7.95, 26.15], [-7.23, 7.28, 25.79], [-8.38, 5.8, 25.43], [-5.89, 6.17, 24.99], [-3.42, 4.49, 44.46], [-6.06, 3.99, 44.47], [-7.76, 4.04, 43.68], [-4.52, 3.19, 43.69], [-5.59, 1.62, 43.03], [-2.96, 2.13, 43.03], [-4.9, 3.83, 41.88], [-7.54, 3.32, 41.88], [-4.58, 5.62, 41.18], [-6.0, 2.37, 41.18], [-7.09, 0.93, 40.41], [-4.46, 1.47, 40.41], [-6.42, 3.19, 39.39], [-4.26, 4.75, 39.4], [-6.04, 4.94, 38.62], [-7.48, 1.73, 38.62], [-3.75, 2.41, 37.84], [-5.91, 0.85, 37.84], [-7.87, 2.54, 36.85], [-5.71, 4.1, 36.85], [-7.49, 4.29, 36.07], [-4.15, 3.22, 36.07], [-5.2, 1.76, 35.29], [-2.59, 2.34, 35.29], [-4.55, 4.03, 34.3], [-7.16, 3.45, 34.3], [-4.16, 5.78, 33.52], [-5.6, 2.57, 33.52], [-6.65, 1.11, 32.74], [-4.04, 1.69, 32.74], [-5.99, 3.38, 31.75], [-3.83, 4.94, 31.75], [-5.61, 5.13, 30.98], [-7.05, 1.92, 30.97], [-3.41, 2.64, 30.19], [-5.51, 1.0, 30.23], [-7.4, 2.71, 29.18], [-5.27, 4.36, 29.12], [-7.07, 4.49, 28.38], [-3.79, 3.42, 28.3], [-4.86, 1.95, 27.57], [-7.02, 0.3, 27.83], [-4.22, 4.13, 26.21], [-6.72, 3.58, 26.57], [-8.47, 3.9, 25.84], [-5.34, 2.47, 25.65], [-6.33, 0.85, 25.13], [-3.52, 1.78, 25.06], [-10.11, 6.64, 44.46], [-12.75, 6.13, 44.47], [-2.99, 6.18, 43.68], [-11.21, 5.33, 43.69], [-12.28, 3.77, 43.03], [-9.65, 4.27, 43.03], [-11.59, 5.97, 41.88], [-2.76, 5.47, 41.88], [-11.27, 7.76, 41.18], [-12.69, 4.51, 41.18], [-2.32, 3.08, 40.41], [-11.15, 3.61, 40.41], [-13.11, 5.33, 39.39], [-10.95, 6.89, 39.4], [-12.73, 7.08, 38.62], [-2.7, 3.87, 38.62], [-10.44, 4.55, 37.84], [-12.6, 2.99, 37.84], [-3.1, 4.68, 36.85], [-12.4, 6.24, 36.85], [-14.18, 6.43, 36.07], [-10.84, 5.36, 36.07], [-11.89, 3.9, 35.29], [-9.27, 4.48, 35.29], [-11.23, 6.17, 34.3], [-13.85, 5.59, 34.3], [-10.85, 7.93, 33.52], [-12.29, 4.71, 33.52], [-1.87, 3.25, 32.74], [-10.72, 3.83, 32.74], [-12.68, 5.52, 31.75], [-10.52, 7.08, 31.75], [-12.3, 7.28, 30.98], [-2.27, 4.06, 30.97], [-10.06, 4.76, 30.25], [-12.2, 3.1, 30.26], [-2.66, 4.81, 29.11], [-11.99, 6.46, 29.15], [-13.82, 6.58, 28.35], [-10.42, 5.48, 28.48], [-11.6, 4.09, 27.8], [-2.24, 2.38, 27.79], [-10.81, 6.15, 26.66], [-13.56, 5.85, 26.41], [-4.06, 6.04, 25.58], [-11.96, 4.73, 25.99], [-1.63, 3.4, 25.47], [-10.33, 3.87, 25.25], [-8.2, 2.35, 44.46], [-10.84, 1.85, 44.47], [-1.08, 1.89, 43.68], [-9.3, 1.04, 43.69], [-14.19, 8.05, 43.03], [-11.56, 8.56, 43.03], [-9.68, 1.68, 41.88], [-0.85, 1.18, 41.88], [-9.36, 3.47, 41.18], [-10.78, 0.23, 41.18], [-4.23, 7.36, 40.41], [-13.06, 7.9, 40.41], [-11.2, 1.04, 39.39], [-9.04, 2.61, 39.4], [-10.82, 2.8, 38.62], [-4.61, 8.16, 38.62], [-8.53, 0.27, 37.84], [-14.51, 7.28, 37.84], [-1.18, 0.39, 36.85], [-10.49, 1.96, 36.85], [-12.27, 2.15, 36.07], [-8.92, 1.08, 36.07], [-13.8, 8.19, 35.29], [-7.36, 0.2, 35.29], [-9.32, 1.88, 34.3], [-11.93, 1.3, 34.3], [-8.94, 3.64, 33.52], [-10.37, 0.43, 33.52], [-3.78, 7.54, 32.74], [-12.63, 8.12, 32.74], [-10.77, 1.23, 31.75], [-8.61, 2.8, 31.75], [-10.39, 2.99, 30.98], [-4.18, 8.35, 30.97], [-8.17, 0.5, 30.23], [-14.12, 7.37, 30.21], [-0.73, 0.51, 29.18], [-10.07, 2.22, 29.19], [-11.89, 2.3, 28.49], [-8.55, 1.31, 28.43], [-13.52, 8.43, 27.8], [-4.16, 6.7, 27.56], [-8.85, 1.99, 26.5], [-11.5, 1.56, 26.68], [-1.86, 1.68, 26.01], [-10.02, 0.47, 25.98], [-3.78, 8.01, 25.15], [-12.36, 8.01, 25.48]], "largest_force_eV_per_A": 0.017}, "run_times": ["structure search with the learned potential PET-MAD and D3 (346 atoms): 849 s on 16 vCPUs (AMD EPYC).", "r²SCAN+rVV10 potentials and edges of a bulk crystal in our DFT code, 2 runs (6 to 7 atoms): 3 to 7 s each on 16 vCPUs (AMD EPYC).", "HSE06 band edges of a bulk crystal in our DFT code, 2 runs (6 to 7 atoms): 5 to 10 s each on 16 vCPUs (AMD EPYC, Intel Xeon).", "r²SCAN+rVV10 relaxation of a slab in our DFT code, 3 runs (154 to 346 atoms): 118 to 685 s each on 16 vCPUs (AMD EPYC, Intel Xeon).", "r²SCAN+rVV10 single point of a slab in our DFT code (346 atoms): 208 s on 60 vCPUs (Intel Xeon).", "r²SCAN+rVV10 single point of a slab in our DFT code, 2 runs (154 to 192 atoms): 112 to 156 s each on 16 vCPUs (AMD EPYC)."]}